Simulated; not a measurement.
{"property": "structure and energy of a dislocation's core", "host": "BAs", "host_structure": "zinc-blende", "dislocation": "perfect 60° dislocation", "burgers_vector": "1/2⟨110⟩, 3.38 Å long", "line": "⟨110⟩", "glide_plane": "{111}", "form": "another bonding, which relaxed from the start 'shuffle set, with a fivefold column'", "series": "The perfect 60° dislocation by host and by form, and the dislocations of BAs.", "cell": "A periodic cell of 288 atoms, 6.8 Å long along the line, has two straight dislocations of opposite sign. Each lies 14 Å from the nearest other, and the cell was strained to cancel its mean stress, except along the line. They were begun undissociated, and the cell is too small for widely split partials. The two cores are chemically unlike, and can carry opposite charges, which shifts each one's electrostatic potential.", "method": "Plane-wave PAW DFT, at 0 K, with no vibrations or spin–orbit coupling. Every run has a cutoff of 330 eV (the middle of its fade, and below the program's default for many elements), with the DFT code's larger frozen core for As, and Gaussian smearing of 0.01 eV. r²SCAN relaxed the structures, at its own lattice. The values in HSE06 and a dielectric-dependent r²SCAN hybrid (10.7% exact exchange, which is 1/ε∞ in r²SCAN) are single points on those. Each supercell's energy follows the DFT code's search for lower electronic states, magnetic ones included. Forces are under 0.005 eV/Å on a 1×1×2 k-mesh that is shifted by a quarter step. The final energies and bands are on Γ-centred meshes, of 1×1×6 in r²SCAN, and 1×1×4 in HSE06 and the dielectric-dependent r²SCAN hybrid.", "search": "Classical potentials, fitted to other crystals of this sort or to this one, relaxed 9527 starts from elasticity, some after heating. DFT relaxed 4 of their low or well-known forms. The learned potential PET-MAD then relaxed 320 random leaps from the lowest, and DFT relaxed 2 of its other forms. Only neutral, stoichiometric cells of this period were tried.", "definition": "Energies are for each Å of one dislocation, as the mean of the two. The excess is over the same atoms in the perfect crystal, and depends on this cell. The core's energy is that less the array's anisotropic elastic energy, such that a lone dipole of width d along x has 2 E_core + 2 K ln(d/b). So it depends on the choice of b as the core's radius. The excess volume is the cell's over the crystal's for the same atoms, at the crystal's length along the line. Forms are compared by the core's energy, with r²SCAN's elastic energies in every method.", "known_errors": "This kind of calculation missed its check against measurements. Only 4 of 11 HSE06 level depths were within a factor of 1.5 (median error 61%), and those of partials in CdTe, ZnSe and GaN, which charge each other in these cells, were 680–850% too deep. r²SCAN matched 9 of 11 imaged forms, no better than guessing, missing AlN's edge and GaN's mixed core. Two spacings in CdTe were 1% and 11% too wide. Energies and bond lengths are unchecked. For the lowest forms of 12 partials and Lomer dislocations, a cell with 1.8 times the atoms changed the core's energy by 0.005 eV/Å (2%) on average, and the array's HSE06 gap by 0.05 eV (5%). Split and metallic cores can change several times as much. In 19 random cases, twice as many leaps from another seed found a lower form twice, by up to 0.015 eV/Å (4%), and once missed the first search's, by 0.07 eV/Å (12%). In 58 tests of r²SCAN, PBEsol and RPBE on small cells, these settings gave forces within 0.5% of those at 600 eV with the default cores.", "doubts": ["Some of these results are doubtful; see the notes after them."], "excess_energy_eV_per_ang": {"r²SCAN": 2.029, "HSE06": 2.132, "dielectric-dependent r²SCAN hybrid": 2.116}, "agreement": "They span 0.103 eV/Å, or 5% of their mean size.", "in_r²SCAN": {"core_energy_eV_per_ang": 0.821, "elastic_energy_eV_per_ang": 1.208, "prefactor_K_eV_per_ang": 0.859, "excess_volume_ang3_per_ang": 4.4, "crystal": {"lattice_ang": {"a": 4.785}, "stiffness_GPa": {"C11": 289, "C12": 66, "C44": 157}}}, "forms": {"energy_over_r²SCAN's_lowest_form_eV_per_ang": {"glide set, with a 5/7 ring and a single period (rings as seen along the line)": {"r²SCAN": 0.0, "HSE06": 0.0, "dielectric-dependent r²SCAN hybrid": 0.0}, "another bonding, which relaxed from the start 'shuffle set, reconstructed', split or spread over 6 Å": {"r²SCAN": 0.151, "HSE06": 0.161, "dielectric-dependent r²SCAN hybrid": 0.166}, "another bonding, which relaxed from the start 'shuffle set, with a fivefold column'": {"r²SCAN": 0.277, "HSE06": 0.332, "dielectric-dependent r²SCAN hybrid": 0.305}}, "agreement": "No method puts another form more than 0.005 eV/Å below r²SCAN's lowest.", "caution": "Some of these results are doubtful; see the notes after them.", "starts_that_gave_no_form_of_their_own": {"glide set, with a 5/7 ring and its core atoms paired along the line": "It became like the form: glide set, with a 5/7 ring and a single period (rings as seen along the line)."}, "notes_on_the_results": {"caution": ["The forms' two cores ended from 16 to 19 Å apart along x. The elastic term makes up for that only roughly: one 60° core of Si differed by 0.06 eV/Å (18%) between 17 and 21 Å."]}}, "Kohn_Sham_levels": {"about": "In eV above the perfect crystal's valence edge, as the potential at the atoms farthest from the cores places it, and at the mesh's k-points. They include the shifts from the array's strain. Where has_gap is false, bands overlap or are partly filled. bands has up to four filled and four empty ones that reach into the gap (in a magnetic cell each is one spin's), each as its lowest and highest level, its filling, and at its end nearest mid-gap its shares within 2.3 bonds of the first core and the second core (where an even spread gives 0.11).", "r²SCAN": {"crystal's_gap": 1.4, "highest_filled_level": 0.14, "lowest_empty_level": 0.19, "has_gap": false, "sum_of_the_moments'_sizes_muB": 1.64}, "HSE06": {"crystal's_gap": 1.84, "highest_filled_level": 0.33, "lowest_empty_level": 0.43, "has_gap": false, "sum_of_the_moments'_sizes_muB": 1.48, "bands": [[-0.36, 0.11, 1.0, 0.06, 0.4], [-0.12, 0.18, 1.0, 0.03, 0.7], [0.03, 0.18, 1.0, 0.03, 0.7], [0.04, 0.18, 1.0, 0.04, 0.34], [0.18, 0.62, 0.25, 0.01, 0.72], [0.29, 0.43, 0.5, 0.79, 0.02], [0.29, 0.66, 0.25, 0.79, 0.02], [0.67, 0.84, 0.0, 0.78, 0.0]]}, "dielectric-dependent r²SCAN hybrid": {"crystal's_gap": 1.9, "highest_filled_level": 0.21, "lowest_empty_level": 0.45, "has_gap": false, "sum_of_the_moments'_sizes_muB": 1.53}}, "structure_in_r²SCAN": {"about": "z is along the line, and y normal to {111}. The atoms nearest to a core are given as element, x, y and z in Å from its middle, and Löwdin charge in e (less the cell's mean). Atoms count as bonded within 1.2 times the crystal's bond, and like ones that share no unlike neighbour within 1.22 times their covalent radii's sum and 1.4 bonds (1.5 if both lack a neighbour).", "cell_ang": [[16.09, -16.66, -0.73], [19.44, 16.66, 1.06], [0.0, 0.0, 6.77]], "first core": {"period_ang": 3.38, "in_6.77_ang_of_line": {"rings_of_3_4_5_or_7_atoms": {"5": 4}, "atoms_without_their_four_usual_neighbours": {"As bonded to 1 As and 3 B": 4, "B bonded to 3 As": 2}}, "shortest_and_longest_bonds_ang": {"B–As": [1.96, 2.25], "As–As": [2.85, 2.85]}, "least_and_greatest_bond_angle_deg": [84, 143], "least_and_greatest_Voronoi_volume_percent_over_the_crystal's": [-7.9, 36.2], "electron's_potential_energy_around_it_over_the_far_atoms'_eV": -0.12, "atoms": ["B 1.70 0.61 0.84 -0.50", "B 1.70 0.61 4.23 -0.50", "As -1.98 -0.08 3.31 0.37", "As -1.98 -0.08 6.69 0.37", "As 2.14 -0.31 2.51 0.59", "As 2.14 -0.31 5.89 0.59", "As -0.78 2.48 2.95 0.45", "As -0.78 2.48 6.33 0.45", "B -1.53 -2.23 0.21 -0.48", "B -1.53 -2.23 3.60 -0.48", "B 1.73 -2.37 2.31 -0.53", "B 1.73 -2.37 5.69 -0.53", "As -0.43 -2.92 5.39 0.50", "As -0.43 -2.92 2.00 0.50", "B -3.09 0.44 1.57 -0.57", "B -3.09 0.44 4.96 -0.57", "As 1.98 2.57 4.41 0.65", "As 1.98 2.57 1.03 0.65", "B 1.08 3.23 2.76 -0.61", "B 1.08 3.23 6.15 -0.61", "B -1.66 3.20 4.66 -0.62", "B -1.66 3.20 1.28 -0.62"]}, "second core": {"period_ang": 3.38, "in_6.77_ang_of_line": {"rings_of_3_4_5_or_7_atoms": {"5": 4}, "atoms_without_their_four_usual_neighbours": {"As bonded to 3 B": 4, "B bonded to 2 As and 1 B": 2, "B bonded to 3 As and 1 B": 2}}, "shortest_and_longest_bonds_ang": {"B–As": [1.98, 2.24], "B–B": [1.74, 1.74]}, "least_and_greatest_bond_angle_deg": [90, 140], "least_and_greatest_Voronoi_volume_percent_over_the_crystal's": [-10.9, 41.6], "electron's_potential_energy_around_it_over_the_far_atoms'_eV": 0.21, "atoms": ["As 0.28 1.55 1.34 0.23", "As 0.28 1.55 4.72 0.23", "B 0.69 -1.71 1.99 -0.22", "B 0.69 -1.71 5.38 -0.22", "As 1.84 -1.43 3.67 0.58", "As 1.84 -1.43 0.28 0.58", "B -0.73 2.30 2.97 -0.49", "B -0.73 2.30 6.35 -0.49", "As -2.41 -1.26 4.21 0.37", "As -2.41 -1.26 0.83 0.37", "B -0.17 -3.23 5.48 -0.55", "B -0.17 -3.23 2.10 -0.55", "B -3.21 -0.44 5.93 -0.54", "B -3.21 -0.44 2.55 -0.54", "B 2.30 2.33 4.89 -0.51", "B 2.30 2.33 1.51 -0.51", "As -2.85 1.65 6.12 0.53", "As -2.85 1.65 2.74 0.53", "B 3.66 -0.43 3.51 -0.54", "B 3.66 -0.43 0.13 -0.54", "As 3.40 1.67 3.27 0.54", "As 3.40 1.67 6.66 0.54"]}}, "notes_on_the_results": {"doubts": ["In r²SCAN this cell has little or no gap, so its energy and structure may depend on the few k-points along the line, and a hybrid's gap or moments there can be false.", "The DFT code warned of uneven_filling in the dielectric-dependent r²SCAN hybrid."]}, "run_times": ["r²SCAN relaxations of a clean dipole's atoms and cell, in the DFT code, 4 runs (288 atoms): 723 to 2,844 s each on 8 vCPUs (AMD EPYC).", "r²SCAN band edges of a clean dipole, in the DFT code, 2 runs (288 atoms): 64 to 84 s each on 16 vCPUs (AMD EPYC).", "r²SCAN band edges of a clean dipole, in the DFT code (288 atoms): 33 s on one H200.", "r²SCAN single point of a clean dipole, with a search for lower electronic states, in the DFT code (288 atoms): 899 s on 16 vCPUs (AMD EPYC).", "HSE06 single point of a clean dipole, with a search for lower electronic states, in the DFT code (288 atoms): 29 s on one H200.", "dielectric-dependent r²SCAN hybrid single point of a clean dipole, with a search for lower electronic states, in the DFT code (288 atoms): 39 s on one H200.", "a search for other forms of the cores, with the learned potential PET-MAD, 2 runs (288 atoms): 714 to 767 s each on 16 vCPUs (AMD EPYC).", "r²SCAN single point of the perfect supercell, with a search for lower electronic states, in the DFT code (288 atoms): 108 s on 16 vCPUs (AMD EPYC).", "HSE06 single point of the perfect supercell, with a search for lower electronic states, in the DFT code (288 atoms): 19 s on one H100.", "dielectric-dependent r²SCAN hybrid single point of the perfect supercell, with a search for lower electronic states, in the DFT code (288 atoms): 28 s on one H200."]}